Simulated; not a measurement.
{"material": "Pm-3n Mo₃Ga(100) on P4/nmm BaHCl(001)", "family": "metals on semiconductors and insulators", "design": {"substrate": "BaHCl", "film": "Mo3Ga", "fit": 1}, "method": "One abrupt interface between two stoichiometric slabs in vacuum, at 0 K, with the film strained to the substrate. Indices are on the axes of each space group's standard setting. Each crystal was relaxed beforehand in r²SCAN+rVV10 in VASP. The learned potential PET-MAD ranked its faces and endings, and with D3 chose the arrangement, and but for magnetic metals and some other magnets set the film's thinning and inner displacements and each slab's far face, which DFT holds as they are. r²SCAN+rVV10 in our DFT code (PAW, 480 eV, dipole correction) relaxed up to 6 Å on each side of the interface, and the same atoms of each slab alone, for up to three pairs of endings. The values are those of the pair with the highest work of separation less the cost of its two cuts, which is the potential's less what the bare slabs gain in DFT. Band edges are those of the unstrained bulk crystals in HSE06, plus any spin–orbit shift from r²SCAN in VASP, lined up by the atoms' potentials in each slab's middle, and followed to the interface along any field there.", "check_against_measurements": {"summary": "The barriers were compared with published measurements on 249 pairs, whatever face was measured and with a pair's two barriers related by its measured gap, and were 0.45 eV off for electrons and 0.53 for holes (root mean square), with the largest misses on wide gaps. Their differences between two substrates under one metal beat predicting none, though for electrons only narrowly without the gaps of over 5 eV, but those between two metals on one substrate didn't: they were 0.44 eV off against 0.38, though 70% of those measured at 0.2 eV or more had the right sign. The works were compared with those of 62 pairs, mostly from liquid drops on ceramics or glass and then raised by 28% (the median by which the solid metals' calculated surface energies exceed their liquids' measured surface tensions), and were 0.76 J/m² too high on average, most of all on nitrides, SiC and diamond, and their differences were worse than predicting none (1.04 against 0.54 J/m²). The dipole is unchecked. Where two metals' barriers were calculated to differ by 0.65 eV or more, the measured difference was typically a third of that, so a ranking of metals is the calculation's, and may not hold in real contacts. The 25 electron barriers that were calculated at 0.6 eV or less, with 1.5 eV or more for holes, were 0.5 eV too low on average. About a fifth of the library was added after this comparison: most of its magnets, ordered alloys and semimetals, every crystal of over 24 atoms, and those with Pr, Nd or a noble gas. Eleven electron barriers with those metals, seven of them Cr's, were then 0.77 eV off, or 0.43 without Cr on BN, which was 2.2 eV too low. Three more were stopped unfinished.", "properties": {"electron barrier": {"bar": "missed, with an error in a change of substrate of 0.63 eV, against a bar of 0.40 and 1.31 for predicting no change", "least_change_taken_as_resolved": "0.65 eV"}, "hole barrier": {"bar": "missed, with an error in a change of substrate of 0.80 eV, against a bar of 0.40 and 1.71 for predicting no change", "least_change_taken_as_resolved": "0.8 eV"}}, "failed": {"a barrier's change between two metals on one substrate": "an error of 0.44 eV, against a bar of 0.40 and 0.38 for predicting no change", "work of separation": "an error in a change of 1.04 J/m², against a bar of 0.45 and 0.54 for predicting no change"}}, "known_limit": "Against measurements of liquid metals on crystals with a gap, this method's works of separation did worse than predicting no change. They are those of ideal, clean faces, and can be many times the measured ones, above all on diamond, SiC and nitrides.", "warnings": ["Nothing tests how far the two crystals would react in time, or whether this interface could be grown. Other faces, endings or oxygen contents can give very different values."], "substrate": {"formula": "BaHCl", "space_group": "P4/nmm", "lattice_lengths_A": [4.369, 4.369, 7.188], "face": "(001)", "cells_in_the_ending": 1, "outer_planes_before_relaxing": "Cl, Ba at 1.0 Å, H₂ at 2.5 Å", "on_the_relaxed_bare_face": "each element's outermost atom lies at a depth of 0.0 Å for Cl, 1.0 Å for Ba and 2.5 Å for H", "hse06_gap_eV": 4.43, "r2scan_rvv10_gap_without_spin_orbit_coupling_eV": 3.65, "spin_orbit_coupling_included": true, "bare_ionisation_energy_eV": 6.4, "bare_electron_affinity_eV": 1.97}, "film": {"formula": "Mo3Ga", "space_group": "Pm-3n", "lattice_lengths_A": [4.935, 4.935, 4.935], "face": "(100)", "cells_in_the_ending": 1, "outer_planes_before_relaxing": "Mo₂Ga, Mo at 1.2 Å, Mo₂Ga at 2.5 Å", "on_the_relaxed_bare_face": "each element's outermost atom lies at a depth of 0.0 Å for Ga and 0.3 Å for Mo", "note": "The lattice lengths are the unstrained crystal's, and the bare levels the strained film's.", "bare_work_function_eV": 4.76}, "fit": "4 cells of Mo₃Ga(100) on 5 of BaHCl(001), with [001] along [120], in 95.4 Å² and 170 atoms; the film is strained by −1.0% and −1.0% in the plane and +0.7% along its normal", "values": {"electron_barrier_eV": 1.58, "hole_barrier_eV": 2.86, "work_of_separation_J_per_m2": 0.64, "shortest_distance_across_A": 2.61, "interface_dipole_eV": 1.22}, "standard_errors": {}, "definitions": {"electron_barrier_eV": "The substrate's conduction edge less the Fermi level.", "hole_barrier_eV": "The Fermi level less the substrate's valence edge.", "work_of_separation_J_per_m2": "The energy to part the interface into two relaxed slabs, with the film still strained.", "shortest_distance_across_A": "The shortest distance between an atom of the substrate and one of the film.", "interface_dipole_eV": "How far joining raises the film's levels against the substrate's, from where a common vacuum level puts them."}, "search": ["the learned potential PET-MAD, with D3's dispersion, relaxed 32 placings of 2 pairs of endings, and has a work of separation of 0.76 J/m² for this one", "BaHCl ends, before relaxing and in one cell of its face, in Cl, Ba at 1.0 Å, H₂ at 2.5 Å", "Mo₃Ga ends, before relaxing and in one cell of its face, in Mo₂Ga, Mo at 1.2 Å, Mo₂Ga at 2.5 Å"], "other_endings": ["in the same DFT with Mo₃Ga ending in Mo, Mo₂Ga at 1.2 Å, Mo at 2.5 Å, which ranks 0.06 J/m² behind: electron barrier 1.56 eV, hole barrier 2.87 eV, dipole +0.63 eV and work of separation 0.60 J/m², with a bare work function of 4.16 eV for Mo₃Ga and Mo–Cl nearest across (its joined cell's furthest atom, of Cl, moved 0.45 Å)"], "bonding": "shortest distance across 2.61 Å (Mo–Cl, the film's atom first); contacts within 1.17 times their covalent radii and 0.7 Å of both atoms' shortest: Mo–Cl 6.3 per nm² at 2.61–2.99 Å, Ga–Ba 1.0 per nm² at 3.45 Å, Mo–Ba 2.1 per nm² at 3.66–3.71 Å", "structure": {"cell_A": [[4.369, 8.738, 0.0], [-8.738, 4.369, 0.0], [0.0, 0.0, 46.08]], "symbols": "Cl Ba H H Ba Cl Cl Ba H H Ba Cl Cl Ba H H Ba Cl Cl Ba H H Ba Cl Cl Ba H H Ba Cl Cl Ba H H Ba Cl Cl Ba H H Ba Cl Cl Ba H H Ba Cl Cl Ba H H Ba Cl Cl Ba H H Ba Cl Cl Ba H H Ba Cl Cl Ba H H Ba Cl Cl Ba H H Ba Cl Cl Ba H H Ba Cl Cl Ba H H Ba Cl Mo Mo Mo Ga Mo Mo Mo Ga Mo Mo Mo Ga Mo Mo Mo Ga Mo Mo Mo Ga Mo Mo Mo Ga Mo Mo Mo Ga Mo Mo Mo Ga Mo Mo Mo Ga Mo Mo Mo Ga Mo Mo Mo Ga Mo Mo Mo Ga Mo Mo Mo Ga Mo Mo Mo Ga Mo Mo Mo Ga Mo Mo Mo Ga Mo Mo Mo Ga Mo Mo Mo Ga Mo Mo Mo Ga Mo Mo Mo Ga", "substrate_atoms": 90, "positions_from_the_learned_potential_A": [[-2.18, 4.37, 6.67], [-4.37, 6.55, 7.71], [-4.37, 4.37, 9.21], [-2.19, 6.55, 9.21], [-2.19, 4.37, 10.69], [-4.37, 6.55, 11.69], [-2.18, 4.37, 13.89], [-4.37, 6.55, 14.88], [-4.37, 4.37, 16.38], [-2.18, 6.55, 16.38], [-2.18, 4.37, 17.88], [-4.37, 6.55, 18.87], [-2.18, 4.37, 21.08], [-4.35, 6.54, 22.09], [-4.34, 4.34, 23.6], [-2.24, 6.52, 23.53], [-2.08, 4.29, 25.16], [-4.08, 6.32, 26.08], [-2.18, 8.74, 6.67], [-4.37, 10.92, 7.71], [-4.37, 8.73, 9.21], [-2.19, 10.92, 9.21], [-2.19, 8.74, 10.69], [-4.37, 10.92, 11.69], [-2.18, 8.74, 13.89], [-4.37, 10.92, 14.88], [-4.37, 8.74, 16.38], [-2.18, 10.92, 16.38], [-2.18, 8.74, 17.88], [-4.37, 10.92, 18.87], [-2.18, 8.74, 21.08], [-4.39, 10.94, 22.07], [-4.37, 8.75, 23.63], [-2.28, 10.92, 23.61], [-2.23, 8.68, 25.11], [-4.76, 11.29, 26.3], [-6.55, 4.37, 6.67], [0.0, 2.18, 7.71], [-4.37, 13.1, 9.21], [-6.56, 6.55, 9.21], [-6.56, 4.37, 10.69], [0.0, 2.18, 11.69], [-6.55, 4.37, 13.89], [0.0, 2.18, 14.88], [0.0, 0.0, 16.38], [-6.55, 6.55, 16.38], [-6.55, 4.37, 17.88], [0.0, 2.18, 18.87], [-6.55, 4.37, 21.08], [0.02, 2.18, 22.09], [4.34, 8.74, 23.61], [-6.48, 6.55, 23.6], [-6.55, 4.37, 25.1], [0.2, 2.2, 25.89], [2.19, 4.37, 6.67], [0.0, 6.55, 7.71], [-0.0, 4.37, 9.21], [2.18, 6.55, 9.21], [2.18, 4.37, 10.69], [-0.0, 6.55, 11.69], [2.18, 4.37, 13.89], [-0.0, 6.55, 14.88], [0.0, 4.37, 16.38], [2.18, 6.55, 16.38], [2.18, 4.37, 17.88], [-0.0, 6.55, 18.87], [2.18, 4.37, 21.08], [0.0, 6.55, 22.16], [0.05, 4.28, 23.54], [2.26, 6.58, 23.56], [-6.5, 8.78, 25.12], [0.01, 6.55, 25.44], [2.19, 8.74, 6.67], [-4.37, 2.18, 7.71], [-0.0, 8.73, 9.21], [-2.19, 2.18, 9.21], [2.18, 8.74, 10.69], [-4.37, 2.18, 11.69], [2.18, 8.74, 13.89], [-4.37, 2.18, 14.88], [0.0, 8.74, 16.38], [-2.18, 2.18, 16.38], [2.18, 8.74, 17.88], [-4.37, 2.18, 18.87], [2.18, 8.74, 21.08], [-0.02, 10.93, 22.08], [-0.05, 8.81, 23.53], [-2.19, 2.19, 23.59], [2.06, 8.84, 25.13], [-0.21, 10.88, 25.9], [-3.2, 10.72, 39.41], [-1.69, 8.61, 38.22], [-0.61, 10.77, 38.22], [-4.42, 8.59, 38.37], [-3.32, 10.78, 37.09], [-3.33, 8.05, 35.84], [-1.13, 6.95, 35.83], [-1.14, 9.68, 35.79], [-3.33, 10.77, 34.56], [-1.69, 8.59, 33.35], [-0.59, 10.77, 33.35], [-4.42, 8.59, 33.35], [-3.32, 10.78, 32.09], [-3.34, 8.05, 30.91], [-1.12, 6.96, 30.9], [-1.1, 9.71, 30.93], [-3.28, 10.78, 29.57], [-1.72, 8.56, 28.69], [-0.61, 10.69, 28.39], [-4.42, 8.61, 28.42], [-5.39, 6.35, 39.41], [-3.87, 4.24, 38.22], [-2.79, 6.4, 38.22], [-6.6, 4.22, 38.37], [-5.51, 6.41, 37.09], [-5.51, 3.68, 35.84], [-3.32, 2.58, 35.83], [-3.32, 5.32, 35.79], [-5.51, 6.41, 34.56], [-3.87, 4.22, 33.35], [-2.78, 6.4, 33.35], [-6.6, 4.22, 33.35], [-5.52, 6.41, 32.09], [-5.51, 3.69, 30.9], [-3.31, 2.58, 30.88], [-3.31, 5.35, 30.93], [-5.54, 6.42, 29.57], [-3.89, 4.19, 28.67], [-2.89, 6.39, 28.46], [-6.58, 4.24, 28.42], [1.16, 8.53, 39.41], [2.68, 6.42, 38.22], [3.76, 8.59, 38.22], [-0.05, 6.41, 38.37], [1.04, 8.59, 37.09], [1.04, 5.86, 35.84], [-5.5, 9.13, 35.83], [3.23, 7.5, 35.79], [1.04, 8.59, 34.56], [2.68, 6.41, 33.35], [3.77, 8.59, 33.35], [-0.05, 6.41, 33.35], [1.05, 8.59, 32.08], [1.02, 5.87, 30.9], [-5.5, 9.14, 30.91], [3.22, 7.49, 30.92], [1.07, 8.55, 29.49], [2.73, 6.41, 28.54], [3.85, 8.61, 28.62], [-0.07, 6.4, 28.35], [-1.02, 4.16, 39.41], [0.49, 2.05, 38.22], [1.58, 4.22, 38.22], [-2.23, 2.04, 38.37], [-1.14, 4.22, 37.09], [-1.15, 1.5, 35.84], [-7.69, 4.77, 35.83], [1.05, 3.13, 35.79], [-1.14, 4.22, 34.56], [0.5, 2.04, 33.35], [1.59, 4.22, 33.35], [-2.23, 2.04, 33.35], [-1.15, 4.22, 32.08], [-1.15, 1.49, 30.88], [-7.69, 4.76, 30.88], [1.01, 3.11, 30.93], [-1.17, 4.25, 29.49], [0.51, 2.12, 28.4], [1.61, 4.26, 28.69], [-2.22, 2.02, 28.39]], "relaxed_positions_A": [[-2.18, 4.37, 6.67], [-4.37, 6.55, 7.71], [-4.37, 4.37, 9.21], [-2.19, 6.55, 9.21], [-2.19, 4.37, 10.69], [-4.37, 6.55, 11.69], [-2.18, 4.37, 13.89], [-4.37, 6.55, 14.88], [-4.37, 4.37, 16.38], [-2.18, 6.55, 16.38], [-2.18, 4.37, 17.88], [-4.37, 6.55, 18.87], [-2.18, 4.37, 21.08], [-4.36, 6.54, 22.06], [-4.36, 4.35, 23.61], [-2.28, 6.51, 23.55], [-2.05, 4.29, 25.04], [-4.05, 6.06, 26.34], [-2.18, 8.74, 6.67], [-4.37, 10.92, 7.71], [-4.37, 8.73, 9.21], [-2.19, 10.92, 9.21], [-2.19, 8.74, 10.69], [-4.37, 10.92, 11.69], [-2.18, 8.74, 13.89], [-4.37, 10.92, 14.88], [-4.37, 8.74, 16.38], [-2.18, 10.92, 16.38], [-2.18, 8.74, 17.88], [-4.37, 10.92, 18.87], [-2.18, 8.74, 21.08], [-4.37, 10.93, 22.05], [-4.35, 8.74, 23.66], [-2.28, 10.91, 23.66], [-2.21, 8.64, 25.12], [-4.79, 11.36, 26.41], [-6.55, 4.37, 6.67], [0.0, 2.18, 7.71], [-4.37, 13.1, 9.21], [-6.56, 6.55, 9.21], [-6.56, 4.37, 10.69], [0.0, 2.18, 11.69], [-6.55, 4.37, 13.89], [0.0, 2.18, 14.88], [0.0, 0.0, 16.38], [-6.55, 6.55, 16.38], [-6.55, 4.37, 17.88], [0.0, 2.18, 18.87], [-6.55, 4.37, 21.08], [0.03, 2.17, 22.06], [4.35, 8.75, 23.61], [-6.47, 6.56, 23.64], [-6.57, 4.37, 25.12], [0.22, 2.3, 26.01], [2.19, 4.37, 6.67], [0.0, 6.55, 7.71], [-0.0, 4.37, 9.21], [2.18, 6.55, 9.21], [2.18, 4.37, 10.69], [0.0, 6.55, 11.69], [2.18, 4.37, 13.89], [0.0, 6.55, 14.88], [0.0, 4.37, 16.38], [2.18, 6.55, 16.38], [2.18, 4.37, 17.88], [0.0, 6.55, 18.87], [2.18, 4.37, 21.08], [0.0, 6.56, 22.14], [0.09, 4.28, 23.51], [2.3, 6.61, 23.55], [-6.51, 8.83, 25.09], [0.02, 6.56, 25.43], [2.19, 8.74, 6.67], [-4.37, 2.18, 7.71], [-0.0, 8.73, 9.21], [-2.19, 2.18, 9.21], [2.18, 8.74, 10.69], [-4.37, 2.18, 11.69], [2.18, 8.74, 13.89], [-4.37, 2.18, 14.88], [0.0, 8.74, 16.38], [-2.18, 2.18, 16.38], [2.18, 8.74, 17.88], [-4.37, 2.18, 18.87], [2.18, 8.74, 21.08], [-0.03, 10.94, 22.06], [-0.08, 8.83, 23.52], [-2.18, 2.19, 23.53], [2.07, 8.84, 25.04], [-0.18, 10.86, 26.0], [-3.22, 10.73, 39.55], [-1.7, 8.62, 38.37], [-0.62, 10.78, 38.37], [-4.43, 8.6, 38.52], [-3.34, 10.79, 37.24], [-3.34, 8.06, 35.98], [-1.15, 6.96, 35.98], [-1.15, 9.69, 35.94], [-3.34, 10.78, 34.71], [-1.7, 8.6, 33.5], [-0.61, 10.78, 33.5], [-4.43, 8.6, 33.5], [-3.34, 10.78, 32.22], [-3.34, 8.05, 31.04], [-1.14, 6.95, 31.03], [-1.12, 9.71, 31.07], [-3.29, 10.78, 29.67], [-1.71, 8.58, 28.75], [-0.62, 10.75, 28.59], [-4.43, 8.61, 28.55], [-5.4, 6.36, 39.55], [-3.89, 4.25, 38.37], [-2.8, 6.41, 38.37], [-6.62, 4.23, 38.52], [-5.52, 6.42, 37.24], [-5.53, 3.69, 35.98], [-3.33, 2.59, 35.98], [-3.34, 5.32, 35.94], [-5.52, 6.41, 34.71], [-3.88, 4.23, 33.5], [-2.79, 6.41, 33.5], [-6.61, 4.23, 33.5], [-5.52, 6.42, 32.22], [-5.52, 3.69, 31.02], [-3.33, 2.61, 31.02], [-3.34, 5.34, 31.04], [-5.56, 6.42, 29.67], [-3.93, 4.23, 28.71], [-2.81, 6.47, 28.67], [-6.61, 4.24, 28.57], [1.15, 8.54, 39.55], [2.67, 6.43, 38.37], [3.75, 8.59, 38.37], [-0.06, 6.42, 38.52], [1.03, 8.6, 37.24], [1.03, 5.87, 35.98], [-5.51, 9.14, 35.98], [3.22, 7.51, 35.94], [1.03, 8.6, 34.71], [2.67, 6.41, 33.5], [3.76, 8.6, 33.5], [-0.06, 6.41, 33.5], [1.05, 8.6, 32.21], [1.02, 5.87, 31.03], [-5.52, 9.14, 31.04], [3.22, 7.49, 31.05], [1.05, 8.57, 29.61], [2.68, 6.35, 28.68], [3.83, 8.62, 28.7], [-0.07, 6.42, 28.45], [-1.03, 4.17, 39.55], [0.48, 2.06, 38.37], [1.56, 4.23, 38.37], [-2.25, 2.05, 38.52], [-1.15, 4.23, 37.24], [-1.16, 1.5, 35.98], [-7.7, 4.77, 35.98], [1.03, 3.14, 35.94], [-1.16, 4.23, 34.71], [0.49, 2.05, 33.5], [1.58, 4.23, 33.5], [-2.25, 2.04, 33.5], [-1.17, 4.23, 32.21], [-1.16, 1.49, 31.03], [-7.71, 4.77, 31.04], [1.0, 3.12, 31.06], [-1.16, 4.25, 29.61], [0.47, 2.03, 28.6], [1.59, 4.27, 28.75], [-2.24, 2.04, 28.56]], "largest_force_eV_per_A": 0.101}, "run_times": ["structure search with the learned potential PET-MAD and D3 (170 atoms): 353 s on 16 vCPUs (AMD EPYC).", "r²SCAN+rVV10 potentials and edges of a bulk crystal in our DFT code (6 atoms): 5 s on 16 vCPUs (AMD EPYC).", "HSE06 band edges of a bulk crystal in our DFT code (6 atoms): 6 s on 16 vCPUs (AMD EPYC).", "r²SCAN+rVV10 relaxation of a slab in our DFT code, 5 runs (80 to 170 atoms): 40 to 1,606 s each on 16 vCPUs (Intel Xeon).", "r²SCAN+rVV10 single point of a slab in our DFT code, 2 runs (170 atoms): 238 to 240 s each on 60 vCPUs (Intel Xeon).", "r²SCAN+rVV10 single point of a slab in our DFT code, 3 runs (80 to 90 atoms): 135 to 221 s each on 16 vCPUs (Intel Xeon)."]}